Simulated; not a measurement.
{"material": "P4₂/mnm TiO₂(100) on F-43m AlSb(110)", "family": "junctions of semiconductors and insulators", "design": {"substrate": "AlSb", "film": "TiO2", "fit": 1}, "method": "One abrupt interface between two stoichiometric slabs in vacuum, at 0 K, with the film strained to the substrate. Indices are on the axes of each space group's standard setting. Each crystal was relaxed beforehand in r²SCAN+rVV10 in VASP. The learned potential PET-MAD ranked its faces and endings, and with D3 chose the arrangement, and but for magnetic metals and some other magnets set the film's thinning and inner displacements and each slab's far face, which DFT holds as they are. r²SCAN+rVV10 in our DFT code (PAW, 480 eV, dipole correction) relaxed up to 6 Å on each side of the interface, and the same atoms of each slab alone, for up to three pairs of endings. The values are those of the pair with the highest work of separation less the cost of its two cuts, which is the potential's less what the bare slabs gain in DFT. Band edges are those of the unstrained bulk crystals in HSE06, plus any spin–orbit shift from r²SCAN in VASP, lined up by the atoms' potentials in each slab's middle, and followed to the interface along any field there.", "check_against_measurements": {"summary": "The valence offsets were compared with published measurements on 103 pairs, whatever face was measured, and the conduction offsets on 40, many of them derived from measured gaps. They were 0.91 and 0.93 eV off (root mean square). Half of the valence offsets were within 0.38 eV, but 19 missed by over 1 eV, and the worst by 3.9 eV. Sorted afterwards, those with a face that is said to be made neutral by a partly filled plane, or with a warning of a field, did no better than predicting no change, and those with a gap of over 6 eV were about 1.2 eV off. The work and the dipole are unchecked. About a fifth of the library was added after this comparison: most of its magnets, ordered alloys and semimetals, every crystal of over 24 atoms, and those with Pr, Nd or a noble gas.", "properties": {"valence offset": {"bar": "missed, with a mean error in a change of 0.92 eV, against a bar of 0.35 and 1.76 for predicting no change", "least_change_taken_as_resolved": "0.95 eV"}, "conduction offset": {"bar": "missed, with a mean error in a change of 0.70 eV, against a bar of 0.35 and 1.42 for predicting no change", "least_change_taken_as_resolved": "0.95 eV"}}}, "known_limit": "Our DFT code often warns that a k-mesh, which is shifted off Γ, lacks the crystal's symmetry. For 107 bulk crystals with that warning, the HSE06 gaps were within 0.1 eV of VASP's. Its effect on the slabs is untested.", "warnings": ["Nothing tests how far the two crystals would react in time, or whether this interface could be grown. Other faces, endings or oxygen contents can give very different values."], "caution": "Some of these results are doubtful; see the notes after them.", "substrate": {"formula": "AlSb", "space_group": "F-43m", "lattice_lengths_A": [6.165, 6.165, 6.165], "face": "(110)", "cells_in_the_ending": 1, "outer_planes_before_relaxing": "AlSb, AlSb at 2.2 Å", "on_the_relaxed_bare_face": "each element's outermost atom lies at a depth of 0.0 Å for Sb and 0.8 Å for Al", "hse06_gap_eV": 1.55, "r2scan_rvv10_gap_without_spin_orbit_coupling_eV": 1.45, "spin_orbit_coupling_included": true, "bare_ionisation_energy_eV": 5.07, "bare_electron_affinity_eV": 3.52}, "film": {"formula": "TiO2", "space_group": "P4_2/mnm", "lattice_lengths_A": [4.587, 4.587, 2.957], "face": "(100)", "cells_in_the_ending": 1, "outer_planes_before_relaxing": "O, Ti at 0.9 Å, O at 1.8 Å, O at 2.3 Å", "on_the_relaxed_bare_face": "each element's outermost atom lies at a depth of 0.0 Å for O and 0.9 Å for Ti", "note": "The lattice lengths are the unstrained crystal's, and the bare levels the strained film's.", "hse06_gap_eV": 3.37, "r2scan_rvv10_gap_without_spin_orbit_coupling_eV": 2.21, "spin_orbit_coupling_included": false, "bare_ionisation_energy_eV": 8.19, "bare_electron_affinity_eV": 4.82}, "fit": "2 cells of TiO₂(100) on 1 of AlSb(110), with [010] along [1-10], in 26.9 Å² and 70 atoms; the film is strained by +4.2% and −5.0% in the plane and +0.9% along its normal", "values": {"valence_offset_eV": -3.01, "conduction_offset_eV": -1.19, "work_of_separation_J_per_m2": 1.08, "shortest_distance_across_A": 1.79, "interface_dipole_eV": 0.11, "alignment": "staggered (type II), with the lower conduction edge in TiO₂ and the higher valence edge in AlSb"}, "standard_errors": {"valence_offset_eV": 0.2, "conduction_offset_eV": 0.2, "interface_dipole_eV": 0.2}, "definitions": {"valence_offset_eV": "The film's valence edge less the substrate's.", "conduction_offset_eV": "The film's conduction edge less the substrate's.", "work_of_separation_J_per_m2": "The energy to part the interface into two relaxed slabs, with the film still strained.", "shortest_distance_across_A": "The shortest distance between an atom of the substrate and one of the film.", "interface_dipole_eV": "How far joining raises the film's levels against the substrate's, from where a common vacuum level puts them.", "standard_errors": "Rough allowances for tied endings, a field in a slab, charge in r²SCAN's bands or a semimetal's gap on the k-mesh. They aren't statistical, and leave out the method's own error."}, "search": ["the learned potential PET-MAD, with D3's dispersion, relaxed 32 placings, and has a work of separation of 1.17 J/m² for this one", "AlSb ends, before relaxing and in one cell of its face, in AlSb, AlSb at 2.2 Å", "TiO₂ ends, before relaxing and in one cell of its face, in O, Ti at 0.9 Å, O at 1.8 Å, O at 2.3 Å"], "other_endings": [], "bonding": "shortest distance across 1.79 Å (O–Al, the film's atom first); contacts within 1.17 times their covalent radii and 0.7 Å of both atoms' shortest: O–Al 3.7 per nm² at 1.79 Å, Ti–Sb 3.7 per nm² at 2.91 Å", "structure": {"cell_A": [[4.359, 0.0, 0.0], [0.0, 6.165, 0.0], [0.0, 0.0, 56.0]], "symbols": "Al Sb Al Sb Al Sb Al Sb Al Sb Al Sb Al Sb Al Sb Al Sb Al Sb Al Sb O Ti O O Ti O O Ti O O Ti O O Ti O O Ti O O Ti O O Ti O O Ti O O Ti O O Ti O O Ti O O Ti O O Ti O O Ti O O Ti O", "substrate_atoms": 22, "positions_from_the_learned_potential_A": [[4.35, 0.49, 7.93], [2.18, 1.73, 7.12], [2.18, 3.06, 9.45], [0.0, 4.61, 9.59], [4.36, 0.02, 11.75], [2.18, 1.57, 11.71], [2.18, 3.08, 13.91], [0.0, 4.62, 13.91], [0.0, 0.0, 16.09], [2.18, 1.54, 16.09], [2.18, 3.08, 18.27], [0.0, 4.62, 18.27], [0.0, 0.0, 20.45], [2.18, 1.54, 20.45], [2.18, 3.08, 22.63], [0.0, 4.62, 22.63], [4.36, 6.16, 24.83], [2.18, 1.54, 24.78], [2.16, 3.08, 26.98], [4.34, 4.58, 26.97], [4.35, 0.1, 29.03], [2.18, 1.54, 29.07], [2.38, 1.44, 48.88], [2.91, 2.97, 47.97], [4.1, 1.44, 47.18], [1.82, 2.98, 46.54], [0.79, 1.44, 45.68], [0.0, 2.98, 44.82], [2.19, 1.44, 44.24], [3.02, 2.98, 43.36], [3.88, 1.44, 42.47], [1.7, 2.98, 41.93], [0.84, 1.44, 41.04], [4.33, 2.97, 40.16], [2.14, 1.43, 39.62], [3.02, 2.98, 38.73], [3.88, 1.44, 37.84], [1.7, 2.98, 37.3], [0.84, 1.44, 36.41], [4.34, 2.97, 35.51], [2.16, 1.46, 34.91], [2.98, 3.04, 34.19], [4.02, 1.41, 33.18], [1.92, 2.98, 32.55], [0.88, 1.6, 31.74], [0.07, 3.03, 30.97], [2.38, 4.52, 48.88], [2.91, 6.06, 47.97], [4.1, 4.53, 47.18], [1.82, 6.06, 46.54], [0.79, 4.52, 45.68], [0.0, 6.07, 44.82], [2.19, 4.53, 44.24], [3.02, 6.06, 43.36], [3.88, 4.53, 42.47], [1.7, 6.06, 41.93], [0.84, 4.52, 41.04], [4.33, 6.06, 40.16], [2.14, 4.52, 39.62], [3.02, 6.06, 38.73], [3.88, 4.53, 37.84], [1.7, 6.06, 37.3], [0.84, 4.52, 36.41], [4.34, 6.07, 35.52], [2.15, 4.51, 34.92], [3.05, 0.01, 34.01], [4.0, 4.53, 33.28], [1.89, 6.05, 32.54], [0.76, 4.51, 31.89], [0.15, 5.87, 30.76]], "relaxed_positions_A": [[4.35, 0.49, 7.93], [2.18, 1.73, 7.12], [2.18, 3.06, 9.45], [0.0, 4.61, 9.59], [4.36, 0.02, 11.75], [2.18, 1.57, 11.71], [2.18, 3.08, 13.91], [0.0, 4.62, 13.91], [0.0, 0.0, 16.09], [2.18, 1.54, 16.09], [2.18, 3.08, 18.27], [0.0, 4.62, 18.27], [0.0, 0.0, 20.45], [2.18, 1.54, 20.45], [2.18, 3.08, 22.63], [0.0, 4.62, 22.63], [4.35, 6.16, 24.81], [2.17, 1.53, 24.79], [2.14, 3.08, 26.96], [4.32, 4.58, 26.97], [4.35, 0.08, 29.03], [2.18, 1.55, 29.08], [2.4, 1.43, 48.86], [2.93, 2.97, 47.96], [4.12, 1.44, 47.16], [1.85, 2.97, 46.53], [0.81, 1.43, 45.67], [0.02, 2.98, 44.81], [2.22, 1.43, 44.23], [3.04, 2.97, 43.35], [3.9, 1.44, 42.46], [1.73, 2.97, 41.92], [0.86, 1.43, 41.03], [4.35, 2.97, 40.14], [2.17, 1.43, 39.6], [3.04, 2.97, 38.71], [3.9, 1.44, 37.83], [1.73, 2.97, 37.29], [0.86, 1.43, 36.4], [4.34, 2.96, 35.53], [2.16, 1.46, 34.91], [3.0, 3.03, 34.17], [4.03, 1.42, 33.2], [1.92, 2.99, 32.54], [0.88, 1.65, 31.69], [0.07, 3.06, 30.96], [2.4, 4.51, 48.86], [2.93, 6.05, 47.96], [4.12, 4.52, 47.16], [1.85, 6.06, 46.53], [0.81, 4.52, 45.67], [0.02, 6.06, 44.81], [2.22, 4.52, 44.23], [3.04, 6.05, 43.35], [3.9, 4.52, 42.46], [1.73, 6.06, 41.92], [0.86, 4.51, 41.03], [4.35, 6.05, 40.14], [2.17, 4.51, 39.6], [3.04, 6.05, 38.71], [3.9, 4.52, 37.83], [1.73, 6.06, 37.29], [0.86, 4.51, 36.4], [4.35, 6.06, 35.54], [2.15, 4.5, 34.93], [3.08, 0.01, 33.99], [4.02, 4.54, 33.29], [1.9, 6.03, 32.56], [0.79, 4.55, 31.9], [0.15, 5.88, 30.77]], "largest_force_eV_per_A": 0.046}, "notes_on_the_results": {"warnings": ["The slab of TiO₂ carries a field, by which its levels are put 0.13 eV lower at the interface than in its middle. The values are less sure for that.", "In r²SCAN's narrower gaps the two crystals' bands overlap, so charge that passes between them may make the offsets too small."]}, "run_times": ["structure search with the learned potential PET-MAD and D3 (70 atoms): 100 s on 16 vCPUs (Intel Xeon).", "r²SCAN+rVV10 potentials and edges of a bulk crystal in our DFT code, 2 runs (2 to 6 atoms): 4 to 8 s each on 16 vCPUs (AMD EPYC).", "HSE06 band edges of a bulk crystal in our DFT code, 2 runs (2 to 6 atoms): 6 to 15 s each on 16 vCPUs (AMD EPYC).", "r²SCAN+rVV10 relaxation of a slab in our DFT code, 3 runs (22 to 70 atoms): 28 to 126 s each on 16 vCPUs (AMD EPYC, Intel Xeon).", "r²SCAN+rVV10 single point of a slab in our DFT code, 3 runs (22 to 70 atoms): 13 to 105 s each on 16 vCPUs (AMD EPYC)."]}